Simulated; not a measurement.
{"formula": "Ba2WMoO8", "space_group": "I-4", "property": "infrared spectrum", "method": {"name": "r²SCAN, from the harmonic vibrations at Γ and the Born charges", "program": "dft", "known_error": "In our tests of r²SCAN on 200 measured infrared and Raman lines of 41 crystals, half of the frequencies were within 1.6% and nine in ten within 7%, soft ones worst, but no intensity was compared with a measurement."}, "notes": ["By symmetry, the optical modes are 6A, seen in Raman spectra alone; and 9B + 9E, seen in both Raman and infrared spectra.", "Only a few kinds of bond are examined in naming a mode's motion, so it may also stretch others.", "The lines are at their harmonic, transverse frequencies. Stability away from Γ wasn't calculated. Intensities are areas, averaged over directions and for a mole of the formula as it's written. A relative one has the largest as 100, and is null where symmetry forbids the line. Brackets give the direction of the field that is absorbed. Only the main shares of the kinetic energy are given.", "The values leave out spin–orbit coupling.", "The remaining notes are on the crystal's structure and ground state.", "In a wide-gap oxide of Ti, V, Nb, Ta, Mo or W, the gap in r²SCAN is typically 0 to 15% below the measured edge of absorption, by our tests."], "structure": {"cell": {"a": 5.63, "c": 12.722}, "sites": [["Ba", "2a", 0, 0, 0], ["Ba", "2c", 0, 0.5, 0.25], ["W", "2b", 0, 0, 0.5], ["Mo", "2d", 0, 0.5, 0.75], ["O", "8g", 0.1229, 0.2697, 0.8279], ["O", "8g", 0.1229, 0.7676, 0.4218]], "relaxed_in": "r²SCAN", "starting_structure": "a guess, made by putting other elements into another crystal's structure, and relaxing or resizing it with learned potentials"}, "values": {"infrared_active_lines": 18, "strongest_line_cm-1": 813, "its_intensity_km_per_mol": 4043, "total_intensity_km_per_mol": 7388, "highest_polar_longitudinal_frequency_cm-1": 907, "lines": [{"frequency_cm-1": 69, "symmetry": "B (∥ c)", "relative_intensity": 0, "raman_active": true, "kinetic_energy": "W 37%, Mo 26%, Ba 19%"}, {"frequency_cm-1": 79, "symmetry": "E (⊥ c)", "relative_intensity": 0, "raman_active": true, "kinetic_energy": "Ba 56%, O 19%, W 15%"}, {"frequency_cm-1": 101, "symmetry": "E (⊥ c)", "relative_intensity": 7, "raman_active": true, "kinetic_energy": "O 48%, Ba 39%"}, {"frequency_cm-1": 105, "symmetry": "E (⊥ c)", "relative_intensity": 0, "raman_active": true, "kinetic_energy": "Ba 35%, O 32%, Mo 19%"}, {"frequency_cm-1": 121, "symmetry": "B (∥ c)", "relative_intensity": 4, "raman_active": true, "kinetic_energy": "Ba 61%, Mo 15%"}, {"frequency_cm-1": 133, "symmetry": "B (∥ c)", "relative_intensity": 0, "raman_active": true, "kinetic_energy": "Ba 79%"}, {"frequency_cm-1": 139, "symmetry": "E (⊥ c)", "relative_intensity": 5, "raman_active": true, "kinetic_energy": "O 55%, Ba 26%"}, {"frequency_cm-1": 153, "symmetry": "A", "relative_intensity": null, "raman_active": true, "kinetic_energy": "O 100%"}, {"frequency_cm-1": 193, "symmetry": "E (⊥ c)", "relative_intensity": 0, "raman_active": true, "kinetic_energy": "O 86%"}, {"frequency_cm-1": 204, "symmetry": "A", "relative_intensity": null, "raman_active": true, "kinetic_energy": "O 100%"}, {"frequency_cm-1": 275, "symmetry": "B (∥ c)", "relative_intensity": 5, "raman_active": true, "kinetic_energy": "O 88%"}, {"frequency_cm-1": 309, "symmetry": "E (⊥ c)", "relative_intensity": 8, "raman_active": true, "kinetic_energy": "O 86%"}, {"frequency_cm-1": 326, "symmetry": "A", "relative_intensity": null, "raman_active": true, "kinetic_energy": "O 100%"}, {"frequency_cm-1": 327, "symmetry": "B (∥ c)", "relative_intensity": 0, "raman_active": true, "kinetic_energy": "O 99%"}, {"frequency_cm-1": 346, "symmetry": "B (∥ c)", "relative_intensity": 0, "raman_active": true, "kinetic_energy": "O 94%"}, {"frequency_cm-1": 356, "symmetry": "E (⊥ c)", "relative_intensity": 0, "raman_active": true, "kinetic_energy": "O 90%"}, {"frequency_cm-1": 375, "symmetry": "B (∥ c)", "relative_intensity": 2, "raman_active": true, "kinetic_energy": "O 98%"}, {"frequency_cm-1": 380, "symmetry": "A", "relative_intensity": null, "raman_active": true, "kinetic_energy": "O 100%"}, {"frequency_cm-1": 799, "symmetry": "E (⊥ c)", "relative_intensity": 2, "raman_active": true, "kinetic_energy": "O 82%", "motion": "stretches Mo–O and W–O"}, {"frequency_cm-1": 805, "symmetry": "B (∥ c)", "relative_intensity": 49, "raman_active": true, "kinetic_energy": "O 85%", "motion": "stretches Mo–O and W–O"}, {"frequency_cm-1": 813, "symmetry": "E (⊥ c)", "relative_intensity": 100, "raman_active": true, "kinetic_energy": "O 83%", "motion": "stretches W–O and Mo–O"}, {"frequency_cm-1": 838, "symmetry": "B (∥ c)", "relative_intensity": 0, "raman_active": true, "kinetic_energy": "O 83%", "motion": "stretches W–O and Mo–O"}, {"frequency_cm-1": 905, "symmetry": "A", "relative_intensity": null, "raman_active": true, "kinetic_energy": "O 100%", "motion": "stretches Mo–O"}, {"frequency_cm-1": 939, "symmetry": "A", "relative_intensity": null, "raman_active": true, "kinetic_energy": "O 100%", "motion": "stretches W–O"}]}, "ground_state": {"method": "r²SCAN", "program": "dft", "energy_above_hull_meV_per_atom": 0, "magnetic_order": "none"}, "notes_on_the_results": {"notes": ["The Born charges, as means over directions and each element's atoms, are 3.02 for Ba, 4.01 for W, 4.07 for Mo and −1.76 for O. A line's dipole needn't follow from the mean Born charges, since their principal values run from −3.34 to −0.87 for O."]}, "run_times": {"this_property": ["r²SCAN DFPT Γ-point phonons, permittivity and Born charges with their ground state (12 atoms, 4×4×4 k-mesh, further k-points of its own for the field's response): 16 s on 16 vCPUs (AMD EPYC)."]}}